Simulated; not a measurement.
{"film": "amorphous InGaZnO₄ of low density (4.75 g/cm³)", "defect": "one F in place of an O", "series": "F atoms in place of O in amorphous InGaZnO₄ of low density (4.75 g/cm³), from site to site", "method": "Plane-wave PAW DFT in our DFT code, at the one k-point (¼, ¼, ¼) and at the film's own fixed lattice. r²SCAN found the structures, with the middle of a smooth cutoff at 330 eV in the searches and then at 540 eV. HSE06, DD-PBE0 and HISS are single points at those structures, at 510 eV. DD-PBE0 has 1/ε∞ = 0.337 of exact exchange, by the film's calculated ε∞, and HISS is a double range-separated hybrid. An even number of electrons was relaxed without spin, and then tested for a lower magnetic state in r²SCAN, but not in the hybrids. \"HSE06, relaxed\" is no single point, but has each structure converged again in HSE06. At each charge DFT relaxed starting structures about the site. Where a first round of those gave a form of the wanted sort, with an even number of electrons, a learned potential proposed more. The lowest form of that sort was taken, which needn't be the lowest in the cell. Where hops were searched, it then settled, step by step, into any lower minimum that it reaches with its charge kept, either over less than 0.2 eV or, if that minimum is no hop away, by a way no higher than its lowest hop. The film wasn't annealed about it. At +1 it's the ion F⁻ at the chosen O's site, or within 2.5 Å of it. At −1, r²SCAN searched for a form that traps two further electrons on metals, of which one lies within 4.2 Å of that site or of the ion. Where there is none, or the level (+1/−1) lies over the conduction edge, it's a shallow donor as far as this search shows, and any such trap is at most metastable. Its starts had the ion at or beside its site, so that form and level are for an ion that has had no time to diffuse away. Parting into a neutral vacancy and a distant ion is often lower, and is estimated apart, where both were calculated. That adds the vacancy's formation energy to that of the added ion that is its cell's lowest in r²SCAN, with no interaction or barrier. Charge 0 wasn't searched, since all three traps of one electron that we tested gave it to the band in a larger cell. A hop moves the defect by over 1.5 Å, or changes which anions are bonded to each other. It keeps its charge all the way, and in r²SCAN has a barrier back of at least 0.15 eV. Ways on which the charge leaves for a band weren't aimed at, and don't count. A move of under 2.5 Å counts only if the ion both loses a metal and gains one. Changing places with an O was hardly searched. A hop may only cross the void that it's in, and leaving that can take several times as much, so the lowest doesn't show how mobile it is. Its hops were aimed at places between the film's atoms. Most leave its own site vacant, though an O may move in. Those by way of a second vacancy, which may be far lower, weren't searched. A hop's barrier is r²SCAN's highest saddle over the start, with no zero-point energy or correction for images. Where it has several, those within 0.1 eV of that one were tested too, and some lower ones, as where its prefactor is large. Its rate adds the waiting time over any of them that lengthens the wait by a quarter or more in some method. An untested one may still be the slowest. A rate is along that one way, and counts no time in any minimum but the start. A hop's end may fall further. A single hop may be undone, so these aren't the activation energies of diffusion. Climbing-image nudged elastic bands (NEBs) ran towards the likeliest neighbouring minima. A saddle was sought at each hump, and any that converged was relaxed down both sides, until saddles, or NEBs with no hump, joined the two ends, or a few rounds had run. The lowest hops found are given, with each sort of end in turn. Rates are from harmonic transition-state theory with quantum modes and no thermal expansion, times Skodje and Truhlar's tunnelling factor for a parabolic barrier. A prefactor is one saddle's rate divided by exp(−barrier/kT), so it includes the zero-point energy, which the barrier leaves out. Every method's rate has r²SCAN's prefactor, in which any other mode within 15 cm⁻¹ of zero counts as 15. The modes are the whole cell's, at the lower cutoff. Structures and charges are r²SCAN's. A way that was still unjoined after a few rounds of NEBs was dropped, unless those put it under every joined hop, in which case more were run. In, Ga and Zn count as bonded to O, F or N within 2.65, 2.35 and 2.5 Å, and to Cl within 0.35 more. Two anions are bonded within 2.1 Å, or 2.3 with Cl. A metal's count of O leaves out an added O₂. Its bond to O is broken or made if it passes that length by 0.15 Å on both sides.", "film's_making": "The film is modelled by 8 cubic, periodic and stoichiometric cells of 168 atoms, with no surface and no hydrogen of their own. A learned potential cooled each from a melt, at 10 K/ps from 1,900 to 700 K, in a swollen box that it then released, which left it less dense, with wider voids. r²SCAN relaxed the cells to zero pressure, though a cube keeps a shear stress of about 1 GPa, and aged them: it put a vacancy (neutral, and +2) or a proton at each O, or a hydride beside each metal atom, relaxed, undid that and relaxed again, and kept any form that was over 0.04 eV lower with no O–O or metal–metal bond. A wider search can still find lower ones. A sputtered or ALD film isn't made so, and its structure may differ.", "known_errors": "At 14 sites of seven such defects in two compositions, r²SCAN's search was repeated with about twice the starts and paths. Two, of F and Cl in an O's place, found lower starts and hadn't ended. Of the others' 14 lowest barriers, eight stayed within 0.05 eV, and six fell, by 3 to 23%, so a lower hop is often missed. Converged again in cells four times as large, in r²SCAN at the lower cutoff, 13 barriers moved by 0.06 eV (root mean square; 4% of their mean), and one of them by about 20%. Another, which moves 26 atoms, didn't converge there. At the same structures, 94 r²SCAN barriers, none of them O₂'s, differed in VASP by 0.05 eV (root mean square; 4% of their mean), and the oxide ion's by 9%. Against the RPA at the same structures, 131 barriers of F, Cl, N₂ and the oxide ion differed by 8% in r²SCAN, 4% in HSE06, 5% in DD-PBE0 and 14% in HISS (root mean squares, over their mean of 1.3 eV). These defects' prefactors weren't tested, and nor was the harmonic approximation.", "lab_check": "We know of no measured barrier or rate that is surely this defect's, so these values are unchecked.", "cell": {"atoms": "In24 Ga24 Zn24 O96", "side_Å": 13.65, "film's_density_g/cm³": 4.75}, "site": "cell 3, site 119 (InZn3), an O that was chosen at random, apart from its cell's others", "charges": [{"charge": "+1", "start": {"it_is": "a fluoride ion", "its_anions": [{"atom": "F", "its_metals_(and_how_many_O_each_has)": "Zn at 2.05 Å (3 O), Zn at 2.07 Å (3 O), In at 2.13 Å (5 O)", "Bader_charge_e": -0.79}]}, "search": "36 relaxations at neighbouring places, 29 NEBs and 31 saddles, some of which may be the same", "hops": [{"hop": "F moves to another place", "its_move_Å": 3.17, "its_metals": {"kept": "none", "lost": "InZn2", "gained": "InZn"}, "from_its_site_at_the_start_and_the_end_Å": [0.5, 2.8], "an_O_ends_within_1_Å_of_where_it_was": false, "saddles_on_the_way": 1, "film's_change": {"furthest_move": "F by 3.17 Å", "move_over_0.5_Å": "1 F"}, "saddle": {"its_unstable_mode_moves_most": "F", "its_anions": [{"atom": "F", "its_metals_(and_how_many_O_each_has)": "Zn at 2.02 Å (3 O), Zn at 2.07 Å (3 O), Zn at 2.28 Å (3 O)", "Bader_charge_e": -0.81}], "atoms_within_3.5_Å_of_the_moving_F_xyz": "F 0.00 0.00 0.00; Zn 1.97 -0.37 -0.28; Zn -1.97 -0.27 0.59; Zn -0.61 -0.16 -2.19; O 1.22 -0.49 -2.10; O -1.03 -0.67 2.22; O -2.08 0.73 -1.35; O -0.46 2.26 1.47; Zn 0.63 -1.81 2.26; O 2.35 -1.19 1.37; Ga -0.36 0.94 2.80; In 1.02 2.82 0.07; O 2.62 1.53 -0.68", "imaginary_wavenumber_cm⁻¹": 102}, "end": {"it_is": "a fluoride ion", "its_anions": [{"atom": "F", "its_metals_(and_how_many_O_each_has)": "Zn at 2.01 Å (3 O), In at 2.14 Å (5 O)", "Bader_charge_e": -0.8}]}, "end_over_the_start_eV": {"r²SCAN": 1.32, "HSE06": 1.37, "DD-PBE0": 1.44, "HISS": 1.51, "HSE06, relaxed": 1.37}, "barrier_eV": {"r²SCAN": 1.6, "HSE06": 1.62, "DD-PBE0": 1.66, "HISS": 1.75, "HSE06, relaxed": 1.62}, "barrier's_range_across_methods": {"eV": 0.14, "percent_of_their_mean": 9}, "zero-point_change_eV": -0.02, "rates": {"100 °C": {"prefactor_THz": 17.0, "log10_of_the_rate_per_second": {"r²SCAN": -8.4, "HSE06": -8.6, "DD-PBE0": -9.2, "HISS": -10.3, "HSE06, relaxed": -8.6}, "range_in_decades": 1.9}, "250 °C": {"prefactor_THz": 17.0, "log10_of_the_rate_per_second": {"r²SCAN": -2.2, "HSE06": -2.3, "DD-PBE0": -2.8, "HISS": -3.6, "HSE06, relaxed": -2.3}, "range_in_decades": 1.4}, "400 °C": {"prefactor_THz": 17.0, "log10_of_the_rate_per_second": {"r²SCAN": 1.2, "HSE06": 1.1, "DD-PBE0": 0.8, "HISS": 0.1, "HSE06, relaxed": 1.1}, "range_in_decades": 1.1}}}], "barriers_of_the_other_hops_that_were_found,_in_r²SCAN_at_the_lower_cutoff_eV": [1.82, 1.95, 2.11, 2.75], "notes": ["While its hops were searched, it settled 0.07 eV under the first search's lowest form, in r²SCAN, and they start from there."]}], "note_on_the_runs": "A run of rough relaxations has up to four, with the time of all and the steps of the longest.", "run_times": ["rough r²SCAN relaxations of a search, in our DFT code, 10 runs (168 atoms): 432 to 1,383 s each on 4 vCPUs (AMD EPYC, Intel Xeon).", "rough r²SCAN bands, with their saddles and descents, in our DFT code, 29 runs (168 atoms): 234 to 6,879 s each on 4 vCPUs (AMD EPYC, Intel Xeon).", "r²SCAN saddle search and single point, in our DFT code (168 atoms): 441 s on 8 vCPUs (Intel Xeon).", "single points in HSE06, DD-PBE0, HISS, with the search for lower states, in our DFT code, 2 runs (168 atoms): 44 to 60 s each on one H100.", "HSE06 saddle search and single point, in our DFT code (168 atoms): 47 s on one H100.", "r²SCAN relaxation and single point, in our DFT code (168 atoms): 451 s on 8 vCPUs (Intel Xeon).", "HSE06 relaxation and single point, in our DFT code (168 atoms): 25 s on one H100.", "the whole cell's rough r²SCAN force constants, by finite differences, in our DFT code, 2 runs (168 atoms): 239 to 250 s each on one H100."]}